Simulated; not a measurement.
{"series": "N at the grain boundaries of Ag (fcc)", "what_changes": "the boundary", "about": "These values are gathered from the members' own records, and the series may have further members that aren't given here. A pair of members is compared in the methods that have both. The methods disagree on it if two put it in opposite orders, each by more than any stated margin, and it's otherwise too close to tell if one is within that margin. Signs are counted likewise. A percentage is null where the mean size is within the margin. Agreement between methods doesn't show that they're right.", "quantities": [{"quantity": "segregation energy, in eV: the guest's lowest form at the boundary less its lowest in the bulk, so negative where it's bound", "methods_and_checks": ["r²SCAN relaxations, from a learned potential's search, with the other methods as single points on those structures, scaled to their own lattices. They're at 0 K, with one guest in a small periodic cell. In our tests on 14 cases in metals, twice the area moved the lowest segregation energy by 0.04 eV on average (6% of the mean size, and at most 0.20 eV), and the change in the work of separation by 0.05 eV on average (5% of the mean size, and at most 0.39 eV). Harder searches on other potentials found a form over 0.05 eV lower, in the bulk or at the boundary, in none of 40 random cases, and on the faces in 1 of 40. This sort missed its lab check, of segregation energies in metals. Differences between guests' enthalpies in one metal were off by 0.43 eV, or 139% of their measured size. The median of three of our higher-energy boundaries stood for a polycrystal. Ours is the lowest site's energy at 0 K, while a measurement is made hot, and averages over many sites."], "members": [{"member": "Σ11 (113)[1-10] symmetric tilt boundary", "r²SCAN": -0.36, "PBEsol": -0.48, "RPBE": -0.26}, {"member": "Σ5 (210)[001] symmetric tilt boundary", "r²SCAN": -0.42, "PBEsol": -0.54, "RPBE": -0.29}], "agreement": {"margin": 0.05, "all methods": {"on_each_member's_sign": {"agree": 2, "disagree": 0}, "on_each_pair's_order": {"agree": 0, "disagree": 0, "too_close_to_tell": 1}}, "PBEsol against r²SCAN": {"on_each_member's_sign": {"agree": 2, "disagree": 0}, "on_each_pair's_order": {"agree": 1, "disagree": 0}, "mean_difference": -0.12, "mean_absolute_difference_as_percent_of_the_mean_size": 30.8, "mean_absolute_difference_in_changes_between_members_as_percent_of_their_mean_size": 0.0}, "RPBE against r²SCAN": {"on_each_member's_sign": {"agree": 2, "disagree": 0}, "on_each_pair's_order": {"agree": 0, "disagree": 0, "too_close_to_tell": 1}, "mean_difference": 0.115, "mean_absolute_difference_as_percent_of_the_mean_size": 29.5, "mean_absolute_difference_in_changes_between_members_as_percent_of_their_mean_size": 50.0}}}, {"quantity": "change in the ideal work of separation, in eV for each guest, when the boundary is parted into two free faces, with the guest in its lowest form on or just under either face", "methods_and_checks": ["r²SCAN relaxations, from a learned potential's search, with the other methods as single points on those structures, scaled to their own lattices. They're at 0 K, with one guest in a small periodic cell. In our tests on 14 cases in metals, twice the area moved the lowest segregation energy by 0.04 eV on average (6% of the mean size, and at most 0.20 eV), and the change in the work of separation by 0.05 eV on average (5% of the mean size, and at most 0.39 eV). Harder searches on other potentials found a form over 0.05 eV lower, in the bulk or at the boundary, in none of 40 random cases, and on the faces in 1 of 40. This sort passed its lab check, of the sign of a guest's effect on cohesion in metals. Most of those measurements are loose, and the size of the change is unchecked."], "members": [{"member": "Σ11 (113)[1-10] symmetric tilt boundary", "r²SCAN": -0.13, "PBEsol": -0.23, "RPBE": -0.19}, {"member": "Σ5 (210)[001] symmetric tilt boundary", "r²SCAN": -0.11, "PBEsol": -0.2, "RPBE": -0.17}], "agreement": {"margin": 0.05, "all methods": {"on_each_member's_sign": {"agree": 2, "disagree": 0}, "on_each_pair's_order": {"agree": 0, "disagree": 0, "too_close_to_tell": 1}}, "PBEsol against r²SCAN": {"on_each_member's_sign": {"agree": 2, "disagree": 0}, "on_each_pair's_order": {"agree": 0, "disagree": 0, "too_close_to_tell": 1}, "mean_difference": -0.095, "mean_absolute_difference_as_percent_of_the_mean_size": 79.2, "mean_absolute_difference_in_changes_between_members_as_percent_of_their_mean_size": null}, "RPBE against r²SCAN": {"on_each_member's_sign": {"agree": 2, "disagree": 0}, "on_each_pair's_order": {"agree": 0, "disagree": 0, "too_close_to_tell": 1}, "mean_difference": -0.06, "mean_absolute_difference_as_percent_of_the_mean_size": 50.0, "mean_absolute_difference_in_changes_between_members_as_percent_of_their_mean_size": null}}}]}